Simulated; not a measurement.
{"fragment": "AlH3(N(CH3)3)", "formula": "AlC3H12N", "covered_by": "PF3*, about 1.9 a nm²", "face": "RuAl(100)", "about": "Part of a network of reactions for the thermal atomic layer deposition of RuAl on itself. The slab was cut from the crystal at rev-vdW-DF2's lattice (a = 2.993 Å), and is 8.8 Å thick, with its lowest 57% of atoms held and Al outermost. In rev-vdW-DF2 it had the lowest surface energy of 8 endings of 5 low-index faces that aren't polar, each in its smallest cell, at chemical potentials midway between those of the film's equilibria with its two neighbouring solids. In rev-vdW-DF2's tests of this slab with Cl, CO and an adatom, a finer k-mesh than the energies' moved an energy of adsorption by up to 0.02 eV (0.9%), a wider cell (where the site was the same) by 0.02 eV (0.9%), and more held layers by 0.02 eV (1.2%), where the percentages are of those energies' mean size.", "method": "Plane-wave PAW DFT. rev-vdW-DF2 made the structures and vibrations, from starts that learned potentials proposed, and r²SCAN+rVV10, optB88-vdW and RPBE are single points on those structures. optB88-vdW is close kin to rev-vdW-DF2, so their agreement shows little. RPBE has no dispersion, so it binds large fragments too weakly, to the slab and to each other. A star marks what is adsorbed. Energies are electronic, with no zero-point energy unless they say so. PET-MAD ran with D3 dispersion.", "no_result": "In DFT no start left it on the surface with the layer and the slab whole, and with no bond to a spectator that would count here as another species. That doesn't show that it can't bind.", "run_times": ["a search for a fragment's layers with the learned potential PET-MAD (100 atoms): 693 s on 16 vCPUs (AMD EPYC).", "anneals by molecular dynamics, and relaxations with a learned potential, and not DFT (92 atoms): 126 s on one shared H100.", "relaxations with a learned potential, and not DFT, 2 runs (92 to 109 atoms): 1 s each on one shared H100.", "rev-vdW-DF2 relaxation of a slab, 9 runs (92 to 109 atoms): 71 to 1,256 s each on 16 vCPUs (AMD EPYC, Intel Xeon).", "rev-vdW-DF2 single point on a slab, with a search for lower electronic states, 8 runs (92 to 109 atoms): 23 to 498 s each on 16 vCPUs (AMD EPYC, Intel Xeon).", "a search for a fragment's poses with the learned potential PET-MAD (101 atoms): 1,274 s on 16 vCPUs (AMD EPYC).", "a search for a fragment's poses among spectators with the learned potential PET-MAD (109 atoms): 965 s on 16 vCPUs (AMD EPYC).", "r²SCAN+rVV10 single point on a slab, with a search for lower electronic states, 4 runs (92 to 109 atoms): 137 to 197 s each on 16 vCPUs (AMD EPYC).", "optB88-vdW single point on a slab, with a search for lower electronic states, 4 runs (92 to 109 atoms): 46 to 81 s each on 16 vCPUs (AMD EPYC, Intel Xeon).", "RPBE single point on a slab, with a search for lower electronic states, 4 runs (92 to 109 atoms): 28 to 45 s each on 16 vCPUs (AMD EPYC).", "rev-vdW-DF2 relaxation with a molecule's height held in the DFT code, with the learned potential PET-MAD choosing the steps, 2 runs (109 atoms): 736 to 1,048 s each on 16 vCPUs (Intel Xeon)."]}